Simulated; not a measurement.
{"material": "Pm-3m TbHg(100) on Fd-3m Ge(100)", "family": "metals on semiconductors and insulators", "design": {"substrate": "Ge", "film": "TbHg", "fit": 1}, "method": "One abrupt interface between two stoichiometric slabs in vacuum, at 0 K, with the film strained to the substrate. Indices are on the axes of each space group's standard setting. Each crystal was relaxed beforehand in r²SCAN+rVV10 in VASP. The learned potential PET-MAD ranked its faces and endings, and with D3 chose the arrangement, and but for magnetic metals and some other magnets set the film's thinning and inner displacements and each slab's far face, which DFT holds as they are. r²SCAN+rVV10 in our DFT code (PAW, 480 eV, dipole correction) relaxed up to 6 Å on each side of the interface, and the same atoms of each slab alone, for up to three pairs of endings. The values are those of the pair with the highest work of separation less the cost of its two cuts, which is the potential's less what the bare slabs gain in DFT. Band edges are those of the unstrained bulk crystals in HSE06, plus any spin–orbit shift from r²SCAN in VASP, lined up by the atoms' potentials in each slab's middle, and followed to the interface along any field there.", "check_against_measurements": {"summary": "The barriers were compared with published measurements on 249 pairs, whatever face was measured and with a pair's two barriers related by its measured gap, and were 0.45 eV off for electrons and 0.53 for holes (root mean square), with the largest misses on wide gaps. Their differences between two substrates under one metal beat predicting none, though for electrons only narrowly without the gaps of over 5 eV, but those between two metals on one substrate didn't: they were 0.44 eV off against 0.38, though 70% of those measured at 0.2 eV or more had the right sign. The works were compared with those of 62 pairs, mostly from liquid drops on ceramics or glass and then raised by 28% (the median by which the solid metals' calculated surface energies exceed their liquids' measured surface tensions), and were 0.76 J/m² too high on average, most of all on nitrides, SiC and diamond, and their differences were worse than predicting none (1.04 against 0.54 J/m²). The dipole is unchecked. Where two metals' barriers were calculated to differ by 0.65 eV or more, the measured difference was typically a third of that, so a ranking of metals is the calculation's, and may not hold in real contacts. The 25 electron barriers that were calculated at 0.6 eV or less, with 1.5 eV or more for holes, were 0.5 eV too low on average. About a fifth of the library was added after this comparison: most of its magnets, ordered alloys and semimetals, every crystal of over 24 atoms, and those with Pr, Nd or a noble gas. Eleven electron barriers with those metals, seven of them Cr's, were then 0.77 eV off, or 0.43 without Cr on BN, which was 2.2 eV too low. Three more were stopped unfinished.", "properties": {"electron barrier": {"bar": "missed, with an error in a change of substrate of 0.63 eV, against a bar of 0.40 and 1.31 for predicting no change", "least_change_taken_as_resolved": "0.65 eV"}, "hole barrier": {"bar": "missed, with an error in a change of substrate of 0.80 eV, against a bar of 0.40 and 1.71 for predicting no change", "least_change_taken_as_resolved": "0.8 eV"}}, "failed": {"a barrier's change between two metals on one substrate": "an error of 0.44 eV, against a bar of 0.40 and 0.38 for predicting no change", "work of separation": "an error in a change of 1.04 J/m², against a bar of 0.45 and 0.54 for predicting no change"}}, "known_limit": "Against measurements of liquid metals on crystals with a gap, this method's works of separation did worse than predicting no change. They are those of ideal, clean faces, and can be many times the measured ones, above all on diamond, SiC and nitrides. Where our DFT code holds a lanthanide's 4f shell in the core, it uses pslibrary's PAW files with an added f projector. That projector was set by agreement with VASP, so a repeat in VASP isn't wholly independent. Our DFT code often warns that a k-mesh, which is shifted off Γ, lacks the crystal's symmetry. For 107 bulk crystals with that warning, the HSE06 gaps were within 0.1 eV of VASP's. Its effect on the slabs is untested.", "warnings": ["The 4f electrons of Tb are held in the core, as for a trivalent atom, by pslibrary's PAW files with an added f projector that was set by agreement with VASP.", "Nothing tests how far the two crystals would react in time, or whether this interface could be grown. Other faces, endings or oxygen contents can give very different values."], "caution": "Some of these results are doubtful; see the notes after them.", "substrate": {"formula": "Ge", "space_group": "Fd-3m", "lattice_lengths_A": [5.658, 5.658, 5.658], "face": "(100)", "cells_in_the_ending": 1, "outer_planes_before_relaxing": "Ge, Ge at 1.4 Å, Ge at 2.8 Å", "hse06_gap_eV": 0.67, "r2scan_rvv10_gap_without_spin_orbit_coupling_eV": 0.44, "spin_orbit_coupling_included": true, "bare_ionisation_energy_eV": 4.55, "bare_electron_affinity_eV": 3.88}, "film": {"formula": "TbHg", "space_group": "Pm-3m", "lattice_lengths_A": [3.695, 3.695, 3.695], "face": "(100)", "cells_in_the_ending": 1, "outer_planes_before_relaxing": "Tb, Hg at 1.8 Å", "on_the_relaxed_bare_face": "each element's outermost atom lies at a depth of 0.0 Å for Tb and 1.8 Å for Hg", "note": "The lattice lengths are the unstrained crystal's, and the bare levels the strained film's.", "bare_work_function_eV": 3.36}, "fit": "5 cells of TbHg(100) on 4 of Ge(100), with [02-1] along [011], in 64.0 Å² and 112 atoms; the film is strained by −3.1% and −3.1% in the plane and +4.0% along its normal", "values": {"electron_barrier_eV": 0.68, "hole_barrier_eV": -0.01, "work_of_separation_J_per_m2": 2.81, "shortest_distance_across_A": 2.74, "interface_dipole_eV": -1.19}, "standard_errors": {"electron_barrier_eV": 0.2, "hole_barrier_eV": 0.2, "interface_dipole_eV": 0.2}, "definitions": {"electron_barrier_eV": "The substrate's conduction edge less the Fermi level.", "hole_barrier_eV": "The Fermi level less the substrate's valence edge.", "work_of_separation_J_per_m2": "The energy to part the interface into two relaxed slabs, with the film still strained.", "shortest_distance_across_A": "The shortest distance between an atom of the substrate and one of the film.", "interface_dipole_eV": "How far joining raises the film's levels against the substrate's, from where a common vacuum level puts them.", "standard_errors": "Rough allowances for tied endings, a field in a slab, charge in r²SCAN's bands or a semimetal's gap on the k-mesh. They aren't statistical, and leave out the method's own error."}, "search": ["the learned potential PET-MAD, with D3's dispersion, relaxed 32 placings of 2 pairs of endings, and has a work of separation of 2.77 J/m² for this one", "Ge ends, before relaxing and in one cell of its face, in Ge, Ge at 1.4 Å, Ge at 2.8 Å", "TbHg ends, before relaxing and in one cell of its face, in Tb, Hg at 1.8 Å", "the far face of Ge, away from the interface, is capped with hydrogen, which the count of atoms includes", "the potential has no spin, and was given Y in place of Tb"], "other_endings": [], "bonding": "shortest distance across 2.74 Å (Tb–Ge, the film's atom first); contacts within 1.17 times their covalent radii and 0.7 Å of both atoms' shortest: Tb–Ge 31.2 per nm² at 2.74–3.46 Å, Hg–Ge 1.6 per nm² at 2.81 Å", "structure": {"cell_A": [[8.002, 0.0, 0.0], [0.0, 8.002, 0.0], [0.0, 0.0, 50.4]], "symbols": "Ge Ge Ge Ge Ge Ge Ge Ge Ge Ge Ge Ge Ge Ge Ge Ge H H Ge Ge Ge Ge Ge Ge Ge Ge Ge Ge Ge Ge Ge Ge Ge Ge H H Ge Ge Ge Ge Ge Ge Ge Ge Ge Ge Ge Ge Ge Ge Ge Ge H H Ge Ge Ge Ge Ge Ge Ge Ge Ge Ge Ge Ge Ge Ge Ge Ge H H Hg Tb Hg Tb Hg Tb Hg Tb Hg Tb Hg Tb Hg Tb Hg Tb Hg Tb Hg Tb Hg Tb Hg Tb Hg Tb Hg Tb Hg Tb Hg Tb Hg Tb Hg Tb Hg Tb Hg Tb", "substrate_atoms": 72, "positions_from_the_learned_potential_A": [[0.01, 2.01, 7.52], [0.0, 0.01, 8.89], [2.0, 0.0, 10.3], [2.0, 2.0, 11.72], [-0.0, 2.0, 13.14], [-0.0, 4.0, 14.55], [2.0, 4.0, 15.97], [2.0, 2.0, 17.38], [0.0, 2.0, 18.8], [0.0, 0.0, 20.21], [2.0, -0.0, 21.63], [2.0, 2.0, 23.04], [7.97, 2.02, 24.53], [8.0, 7.93, 25.86], [2.02, 0.15, 27.26], [1.89, 2.14, 28.78], [1.19, 2.02, 6.57], [6.81, 2.01, 6.58], [0.01, 6.01, 7.52], [0.0, 4.01, 8.89], [2.0, 4.01, 10.3], [2.0, 6.01, 11.72], [-0.0, 6.0, 13.14], [-0.0, 8.0, 14.55], [2.0, 8.0, 15.97], [2.0, 6.0, 17.38], [0.0, 6.0, 18.8], [-0.0, 4.0, 20.21], [2.0, 4.0, 21.63], [2.0, 6.0, 23.04], [0.03, 5.97, 24.42], [7.93, 4.07, 25.98], [2.05, 4.08, 27.26], [2.49, 6.17, 28.62], [1.19, 6.02, 6.57], [6.81, 6.01, 6.58], [4.01, 2.01, 7.52], [4.0, 0.01, 8.89], [6.0, 0.0, 10.3], [6.0, 2.0, 11.72], [4.0, 2.0, 13.14], [4.0, 4.0, 14.55], [6.0, 4.0, 15.97], [6.0, 2.0, 17.38], [4.0, 2.0, 18.8], [4.0, -0.0, 20.21], [6.0, -0.0, 21.63], [6.0, 2.0, 23.04], [4.03, 2.02, 24.47], [4.04, 7.99, 25.84], [6.0, 7.26, 27.15], [6.07, 0.67, 29.1], [5.2, 2.02, 6.57], [2.81, 2.01, 6.58], [4.01, 6.01, 7.52], [4.0, 4.01, 8.89], [6.0, 4.01, 10.3], [6.0, 6.01, 11.72], [4.0, 6.0, 13.14], [4.0, 8.0, 14.55], [6.0, 8.0, 15.97], [6.0, 6.0, 17.38], [4.0, 6.0, 18.8], [4.0, 4.0, 20.21], [6.0, 4.0, 21.63], [6.0, 6.0, 23.04], [3.97, 5.99, 24.43], [4.08, 4.02, 25.89], [5.96, 4.57, 27.45], [0.15, 5.52, 29.57], [5.2, 6.02, 6.57], [2.81, 6.01, 6.58], [4.74, 3.74, 43.83], [5.54, 6.14, 42.07], [4.74, 3.75, 40.15], [5.54, 6.14, 38.21], [4.74, 3.74, 36.29], [5.53, 6.18, 34.31], [4.95, 3.87, 32.27], [5.38, 6.1, 29.99], [6.34, 0.54, 43.83], [7.14, 2.94, 42.07], [6.34, 0.55, 40.15], [7.14, 2.94, 38.21], [6.34, 0.54, 36.29], [7.1, 2.98, 34.33], [6.45, 0.54, 32.5], [7.03, 3.05, 30.01], [1.54, 2.14, 43.83], [2.34, 4.54, 42.07], [1.54, 2.15, 40.15], [2.34, 4.54, 38.21], [1.54, 2.14, 36.29], [2.35, 4.51, 34.39], [1.44, 2.1, 32.64], [2.36, 4.24, 30.67], [3.14, 6.94, 43.83], [3.94, 1.33, 42.07], [3.14, 6.95, 40.15], [3.94, 1.34, 38.21], [3.14, 6.94, 36.29], [3.95, 1.37, 34.38], [3.12, 6.85, 32.46], [4.0, 1.31, 30.8], [7.94, 5.34, 43.83], [0.74, 7.74, 42.07], [7.94, 5.35, 40.15], [0.74, 7.74, 38.21], [7.94, 5.34, 36.29], [0.76, 7.67, 34.39], [7.88, 5.4, 32.41], [0.75, 0.04, 30.4]], "relaxed_positions_A": [[0.01, 2.01, 7.52], [0.0, 0.01, 8.89], [2.0, 0.0, 10.3], [2.0, 2.0, 11.72], [0.0, 2.0, 13.14], [0.0, 4.0, 14.55], [2.0, 4.0, 15.97], [2.0, 2.0, 17.38], [0.0, 2.0, 18.8], [0.0, 0.0, 20.21], [2.0, 0.0, 21.63], [2.0, 2.0, 23.04], [7.97, 2.02, 24.54], [7.99, 7.92, 25.86], [2.01, 0.14, 27.28], [1.83, 2.15, 28.79], [1.19, 2.02, 6.57], [6.81, 2.01, 6.58], [0.01, 6.01, 7.52], [0.0, 4.01, 8.89], [2.0, 4.01, 10.3], [2.0, 6.01, 11.72], [0.0, 6.0, 13.14], [0.0, 8.0, 14.55], [2.0, 8.0, 15.97], [2.0, 6.0, 17.38], [0.0, 6.0, 18.8], [0.0, 4.0, 20.21], [2.0, 4.0, 21.63], [2.0, 6.0, 23.04], [0.03, 5.96, 24.43], [7.93, 4.06, 26.0], [2.06, 4.12, 27.29], [2.51, 6.2, 28.7], [1.19, 6.02, 6.57], [6.81, 6.01, 6.58], [4.01, 2.01, 7.52], [4.0, 0.01, 8.89], [6.0, 0.0, 10.3], [6.0, 2.0, 11.72], [4.0, 2.0, 13.14], [4.0, 4.0, 14.55], [6.0, 4.0, 15.97], [6.0, 2.0, 17.38], [4.0, 2.0, 18.8], [4.0, 0.0, 20.21], [6.0, 0.0, 21.63], [6.0, 2.0, 23.04], [4.03, 2.03, 24.48], [4.03, 8.0, 25.86], [6.0, 7.22, 27.12], [6.16, 0.61, 29.09], [5.2, 2.02, 6.57], [2.81, 2.01, 6.58], [4.01, 6.01, 7.52], [4.0, 4.01, 8.89], [6.0, 4.01, 10.3], [6.0, 6.01, 11.72], [4.0, 6.0, 13.14], [4.0, 8.0, 14.55], [6.0, 8.0, 15.97], [6.0, 6.0, 17.38], [4.0, 6.0, 18.8], [4.0, 4.0, 20.21], [6.0, 4.0, 21.63], [6.0, 6.0, 23.04], [3.96, 6.01, 24.43], [4.07, 4.04, 25.88], [5.92, 4.6, 27.44], [0.17, 5.57, 29.6], [5.2, 6.02, 6.57], [2.81, 6.01, 6.58], [4.76, 3.72, 43.82], [5.56, 6.12, 42.07], [4.76, 3.73, 40.15], [5.56, 6.13, 38.2], [4.76, 3.73, 36.28], [5.55, 6.15, 34.28], [5.01, 3.82, 32.22], [5.38, 6.08, 30.02], [6.36, 0.52, 43.82], [7.16, 2.92, 42.07], [6.36, 0.53, 40.15], [7.16, 2.93, 38.2], [6.36, 0.52, 36.28], [7.14, 2.99, 34.3], [6.45, 0.58, 32.55], [7.01, 3.08, 29.9], [1.56, 2.12, 43.82], [2.36, 4.52, 42.07], [1.56, 2.13, 40.15], [2.36, 4.53, 38.2], [1.56, 2.12, 36.28], [2.39, 4.51, 34.43], [1.53, 2.07, 32.76], [2.35, 4.2, 30.74], [3.16, 6.92, 43.82], [3.96, 1.32, 42.07], [3.16, 6.93, 40.15], [3.96, 1.32, 38.2], [3.16, 6.93, 36.28], [4.0, 1.35, 34.42], [3.18, 6.88, 32.51], [4.05, 1.3, 30.72], [7.96, 5.32, 43.82], [0.76, 7.72, 42.07], [7.96, 5.33, 40.15], [0.76, 7.73, 38.2], [7.96, 5.33, 36.28], [0.75, 7.64, 34.43], [7.84, 5.38, 32.38], [0.79, 0.09, 30.48]], "largest_force_eV_per_A": 0.021}, "notes_on_the_results": {"warnings": ["The Fermi level has reached r²SCAN's own valence band, whose carriers hold it back, so the barriers are less sure. The edges are read just behind the relaxed atoms.", "A negative barrier's size isn't reliable, since the edges were corrected after the charge had settled, and the k-mesh misses the band's extremum. It means that there is little or no barrier, and that the other is about the gap.", "The joined cell has rearranged, moving an atom of Ge in Ge by 2.4 Å, and another search could end elsewhere.", "The crystals have begun to react or mix, and the values include that. These atoms have lost at least half of their shortest bonds to their own crystal, and are bonded to the other: 2 Ge of Ge (from Ge to Tb)."]}, "run_times": ["structure search with the learned potential PET-MAD and D3 (112 atoms): 218 s on 16 vCPUs (Intel Xeon).", "r²SCAN+rVV10 potentials and edges of a bulk crystal in our DFT code (2 atoms): 3 s on 16 vCPUs (AMD EPYC).", "HSE06 band edges of a bulk crystal in our DFT code (2 atoms): 4 s on 16 vCPUs (AMD EPYC).", "r²SCAN+rVV10 relaxation of a slab in our DFT code, 3 runs (40 to 112 atoms): 58 to 236 s each on 16 vCPUs (AMD EPYC).", "r²SCAN+rVV10 single point of a slab in our DFT code, 3 runs (40 to 112 atoms): 68 to 235 s each on 16 vCPUs (AMD EPYC)."]}